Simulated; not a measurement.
{"film": "amorphous Ga–Zn oxide (Ga:Zn = 1:1)", "defect": "an added H₂ molecule", "series": "H₂ molecules in amorphous Ga–Zn oxide (Ga:Zn = 1:1), from site to site", "method": "Plane-wave PAW DFT in our DFT code, at the one k-point (¼, ¼, ¼) and at the film's own fixed lattice. r²SCAN found the structures, with the middle of a smooth cutoff at 330 eV in the searches and then at 540 eV. HSE06, DD-PBE0 and HISS are single points at those structures, at 510 eV. DD-PBE0 has 1/ε∞ = 0.306 of exact exchange, by the film's calculated ε∞, and HISS is a double range-separated hybrid. An even number of electrons was relaxed without spin, and then tested for a lower magnetic state in r²SCAN, but in the hybrids only at saddles with a narrow gap. \"HSE06, relaxed\" is no single point, but has each structure converged again in HSE06. At each charge DFT relaxed starting structures about the site, and for a full shell that stayed there a learned potential proposed more. The lowest form at the site was taken, which needn't be the lowest in the cell. Where hops were searched, it then settled, step by step, into any lower minimum that it reaches with its electrons kept, either over less than 0.2 eV or, if that minimum is no hop away, by a way no higher than its lowest hop. Values are for the settled form unless they say otherwise. Only intact H₂ was searched, and a split pair may lie lower. Its turning is treated as a harmonic vibration, which is crude in a wide void. A hop moves an O or H by over 1.5 Å to another site, or changes what an H is bonded to. It keeps any trapped electrons at every minimum and saddle on its way, and in r²SCAN has a barrier back of at least 0.15 eV. Its barrier is r²SCAN's highest saddle over the start, with no zero-point energy or correction for images. Where it has several, those within 0.1 eV of that one were tested too, and some lower ones, as where its prefactor is large. Its rate adds the waiting time over any of them that lengthens the wait by a quarter or more in some method. An untested one may still be the slowest. A rate is along that one way, and counts no time in any minimum but the start. A hop's end may fall further. A single hop may be undone, so these aren't the activation energies of diffusion. Climbing-image nudged elastic bands (NEBs) ran towards the likeliest neighbouring minima. A saddle was sought at each hump, and any that converged was relaxed down both sides, until saddles, or NEBs with no hump, joined the two ends, or a few rounds had run. The lowest hops found are given, with each sort of end in turn. Rates are from harmonic transition-state theory with quantum modes and no thermal expansion, times Skodje and Truhlar's tunnelling factor for a parabolic barrier. A prefactor is one saddle's rate divided by exp(−barrier/kT), so it includes the zero-point energy, which the barrier leaves out. Every method's rate has r²SCAN's prefactor, in which any other mode within 15 cm⁻¹ of zero counts as 15. The modes are the whole cell's, at the lower cutoff. Structures and charges are r²SCAN's. In, Ga and Zn count as bonded to O within 2.65, 2.35 and 2.5 Å, and to H within 2.45, 2.2 and 2.25. A bond to O is broken or made if it passes that by 0.15 Å on both sides. Coordinates are in Å from the O, the vacant site, the H or the middle of two H.", "film's_making": "The film is modelled by 8 cubic, periodic and stoichiometric cells of 162 atoms, with no surface and no hydrogen of their own. A learned potential cooled each from a melt, at 10 K/ps from 1,900 to 700 K, at no pressure. r²SCAN relaxed the cells to zero pressure, though a cube keeps a shear stress of about 1 GPa, and aged them: it put a vacancy (neutral, and +2) or a proton at each O, or a hydride beside each metal atom, relaxed, undid that and relaxed again, and kept any form that was over 0.04 eV lower with no O–O or metal–metal bond. A wider search can still find lower ones. A sputtered or ALD film isn't made so, and its structure may differ.", "known_errors": "At 34 sites r²SCAN's search was repeated with twice the effort and another seed. Of their 50 lowest barriers, 37 stayed within 0.05 eV. The rest moved by a median of 24%, and three several-fold, mostly as the defect began in another form. At the full cutoff and with opposite finite differences, 12 hops' r²SCAN prefactors moved by 0.08 of a decade (root mean square; 20%), but the harmonic approximation itself wasn't tested. Converged again in cells eight times as large, in r²SCAN at the lower cutoff, 61 barriers moved by 0.10 eV (root mean square; 12% of their mean), and most where the defect rearranges the film widely. Nine more had saddles whose filled level lay over r²SCAN's conduction edge or within 0.3 eV of it, and at least four of those ionised. Even with their electrons kept at the defect, the nine fell by 25% on average (17% in HSE06 at those structures), and two by over 75%. At the same structures, 31 r²SCAN barriers differed in VASP by 0.05 eV (root mean square; 6%). Against the RPA at the same structures, 36 barriers of defects with H were on average 12% lower in r²SCAN, and 7 to 8% in HSE06 and DD-PBE0, while HISS's scattered by 12%. For 24 of bare vacancies, the root mean square difference was 5% in HSE06 and DD-PBE0, 10% in r²SCAN and 14% in HISS.", "lab_check": "We found no measured barrier or rate that is known to be this defect's, so these values are unchecked. Models of films' anneals and transistors' drift that were built on like calculations have missed their tests against measurements.", "cell": {"atoms": "Ga36 Zn36 O90", "side_Å": 12.61, "film's_density_g/cm³": 5.17}, "site": "cell 1, site 121, an O that was chosen beside its cell's widest void", "charges": [{"charge": "0", "start": {"hydrogen_is": "H₂", "hydrogen": [{"nearest_O_Å": 2.305, "other_H_Å": 0.746, "Bader_charge_e": 0.02}, {"nearest_O_Å": 2.25, "other_H_Å": 0.746, "Bader_charge_e": -0.03}]}, "search": "33 relaxations at neighbouring places, 23 NEBs and 22 saddles", "hops": [{"hop": "from H₂ to one H on metal and a hydroxyl", "saddles_on_the_way": 2, "H_moves_Å": [2.33, 0.88], "film's_change": {"furthest_move": "O by 0.68 Å", "move_over_0.5_Å": "2 O and 1 Zn", "bonds_broken": "1 Zn–O"}, "saddle": {"its_unstable_mode_moves_most": "H", "hydrogen": [{"nearest_O_Å": 1.294, "next_O_Å": 2.68, "between_those_O_Å": 3.24, "nearest_O's_metals": "Zn at 1.90 Å (4 O), Zn at 1.92 Å (4 O), Zn at 2.05 Å (4 O)", "other_H_Å": 0.933, "Bader_charge_e": 0.37}, {"nearest_O_Å": 2.222, "its_metals": "Zn at 1.72 Å (4 O)", "other_H_Å": 0.933, "Bader_charge_e": -0.35}], "atoms_within_3.5_Å_of_the_moving_H_xyz": "H 0.00 0.00 0.00; H -0.17 0.52 -0.76; O 0.22 -0.87 0.93; Zn -1.03 -2.00 0.02; Zn -1.70 1.30 -0.78; Zn 2.22 -0.45 0.98; Zn -0.37 -0.04 2.55; O -2.42 -0.67 -0.94; O 2.47 -1.02 -0.83; O 2.26 1.48 0.99; O -0.66 2.96 -0.36; O -1.41 1.65 2.27; Zn 1.68 -2.72 -0.79; O -0.15 -3.08 -1.28; O 0.31 1.86 -2.81", "imaginary_wavenumber_cm⁻¹": 623}, "end": {"hydrogen_is": "one H on metal and a hydroxyl", "hydrogen": [{"nearest_O_Å": 0.969, "next_O_Å": 2.46, "between_those_O_Å": 2.97, "nearest_O's_metals": "Zn at 1.94 Å (4 O), Zn at 2.03 Å (3 O), Zn at 2.32 Å (4 O)", "other_H_Å": 2.674, "Bader_charge_e": 0.58}, {"nearest_O_Å": 2.613, "its_metals": "Zn at 1.63 Å (3 O), Zn at 1.70 Å (4 O)", "other_H_Å": 2.674, "Bader_charge_e": -0.4}]}, "end_over_the_start_eV": {"r²SCAN": 0.07, "HSE06": 0.03, "DD-PBE0": 0.03, "HISS": 0.08, "HSE06, relaxed": 0.03}, "barrier_eV": {"r²SCAN": 0.44, "HSE06": 0.44, "DD-PBE0": 0.47, "HISS": 0.57, "HSE06, relaxed": 0.44}, "barrier's_range_across_methods": {"eV": 0.13, "percent_of_their_mean": 27}, "zero-point_change_eV": -0.02, "other_saddles_that_slow_it": [{"over_r²SCAN's_highest_eV": {"r²SCAN": -0.03, "HSE06": -0.11, "DD-PBE0": -0.13, "HISS": -0.11}, "imaginary_wavenumber_cm⁻¹": 26, "zero-point_change_eV": 0.08, "prefactor_THz": {"100 °C": 0.17, "250 °C": 0.25, "400 °C": 0.29}}], "rates": {"100 °C": {"prefactor_THz": 2.7, "log10_of_the_rate_per_second": {"r²SCAN": 5.6, "HSE06": 6.3, "DD-PBE0": 6.0, "HISS": 4.5, "HSE06, relaxed": 6.3}, "range_in_decades": 1.8, "H's_rate_over_D's": 0.8}, "250 °C": {"prefactor_THz": 1.6, "log10_of_the_rate_per_second": {"r²SCAN": 7.3, "HSE06": 7.8, "DD-PBE0": 7.6, "HISS": 6.5, "HSE06, relaxed": 7.8}, "range_in_decades": 1.3, "H's_rate_over_D's": 1.1}, "400 °C": {"prefactor_THz": 1.1, "log10_of_the_rate_per_second": {"r²SCAN": 8.2, "HSE06": 8.6, "DD-PBE0": 8.4, "HISS": 7.6, "HSE06, relaxed": 8.5}, "range_in_decades": 1.0, "H's_rate_over_D's": 1.2}}, "notes": ["Its rates, and H's over D's (in r²SCAN), count the other saddle given too, while the barrier and the prefactor beside them are those of r²SCAN's highest alone. A height over it is from single points at both saddles, as the search left them, with spin tested only at a narrow gap. Relaxed HSE06 takes HSE06's."]}, {"hop": "from H₂ to one H on metal and a hydroxyl", "saddles_on_the_way": 1, "H_moves_Å": [1.18, 1.75], "film's_change": {"furthest_move": "O by 0.72 Å", "move_over_0.5_Å": "1 O", "bonds_broken": "1 Zn–O", "bonds_made": "1 Zn–O"}, "saddle": {"its_unstable_mode_moves_most": "H", "hydrogen": [{"nearest_O_Å": 2.195, "its_metals": "Zn at 1.76 Å (4 O)", "other_H_Å": 1.028, "Bader_charge_e": -0.42}, {"nearest_O_Å": 1.186, "next_O_Å": 2.65, "between_those_O_Å": 3.15, "nearest_O's_metals": "Ga at 1.90 Å (4 O), Zn at 2.00 Å (4 O), Zn at 2.03 Å (4 O)", "other_H_Å": 1.028, "Bader_charge_e": 0.44}], "atoms_within_3.5_Å_of_the_moving_H_xyz": "H 0.00 0.00 0.00; H -0.12 0.92 -0.44; O 0.13 -0.89 0.77; Zn -1.84 0.90 -0.79; Zn -0.79 0.39 2.06; Zn 2.01 -0.48 1.31; O -1.87 -0.89 -1.66; Ga -0.29 -2.65 0.19; O 0.88 -0.38 -2.69; O -2.16 1.72 1.09; Ga -0.55 -1.58 -2.67; O 2.88 -1.25 -0.26; O 2.67 1.25 1.16; Zn 2.58 -0.28 -1.87; Zn 0.22 1.38 -3.00; O 0.49 1.22 3.07; O -1.39 2.19 -2.24; O -1.98 -2.69 0.82; O -0.17 -3.08 -1.63", "imaginary_wavenumber_cm⁻¹": 639}, "end": {"hydrogen_is": "one H on metal and a hydroxyl", "hydrogen": [{"nearest_O_Å": 2.485, "its_metals": "Zn at 1.62 Å (3 O), Zn at 1.73 Å (4 O)", "other_H_Å": 2.107, "Bader_charge_e": -0.41}, {"nearest_O_Å": 0.983, "next_O_Å": 1.92, "between_those_O_Å": 2.87, "nearest_O's_metals": "Ga at 1.90 Å (4 O), Zn at 2.06 Å (4 O), Zn at 2.17 Å (3 O)", "other_H_Å": 2.107, "Bader_charge_e": 0.61}]}, "end_over_the_start_eV": {"r²SCAN": 0.16, "HSE06": 0.12, "DD-PBE0": 0.12, "HISS": 0.13, "HSE06, relaxed": 0.12}, "barrier_eV": {"r²SCAN": 0.61, "HSE06": 0.62, "DD-PBE0": 0.64, "HISS": 0.74, "HSE06, relaxed": 0.62}, "barrier's_range_across_methods": {"eV": 0.14, "percent_of_their_mean": 21}, "zero-point_change_eV": -0.03, "rates": {"100 °C": {"prefactor_THz": 4.1, "log10_of_the_rate_per_second": {"r²SCAN": 4.4, "HSE06": 4.3, "DD-PBE0": 4.0, "HISS": 2.6, "HSE06, relaxed": 4.3}, "range_in_decades": 1.8, "H's_rate_over_D's": 2.5}, "250 °C": {"prefactor_THz": 2.1, "log10_of_the_rate_per_second": {"r²SCAN": 6.4, "HSE06": 6.4, "DD-PBE0": 6.2, "HISS": 5.1, "HSE06, relaxed": 6.4}, "range_in_decades": 1.3, "H's_rate_over_D's": 2.2}, "400 °C": {"prefactor_THz": 1.4, "log10_of_the_rate_per_second": {"r²SCAN": 7.6, "HSE06": 7.5, "DD-PBE0": 7.4, "HISS": 6.6, "HSE06, relaxed": 7.5}, "range_in_decades": 1.0, "H's_rate_over_D's": 2.1}}}, {"hop": "H₂ moves to another place", "saddles_on_the_way": 1, "H_moves_Å": [6.8, 6.72], "film's_change": {"furthest_move": "O by 0.17 Å"}, "saddle": {"its_unstable_mode_moves_most": "H", "hydrogen": [{"nearest_O_Å": 2.038, "its_metals": "Ga at 2.12 Å (4 O), Zn at 2.21 Å (4 O)", "other_H_Å": 0.75, "Bader_charge_e": 0.05}, {"nearest_O_Å": 1.952, "its_metals": "Zn at 2.09 Å (4 O), Ga at 2.14 Å (4 O)", "other_H_Å": 0.75, "Bader_charge_e": -0.08}], "atoms_within_3.5_Å_of_the_moving_H_xyz": "H 0.00 0.00 0.00; H -0.17 0.70 -0.22; O 1.51 -0.69 1.02; Zn 0.25 0.70 1.95; Ga -1.20 -0.37 -1.73; O -0.28 -1.94 -1.30; Ga 0.79 -2.28 0.27; O -0.90 2.08 1.08; O -0.40 1.19 -2.19; O -2.61 -0.02 -0.57; Zn 2.87 -0.34 -0.38; Ga -2.52 1.49 0.53; O 2.15 -0.46 -2.18; Ga 1.35 1.22 -2.54; O -0.45 -2.83 1.42; O -0.62 -0.35 3.27", "imaginary_wavenumber_cm⁻¹": 192}, "end": {"hydrogen_is": "H₂", "hydrogen": [{"nearest_O_Å": 2.459, "other_H_Å": 0.746, "Bader_charge_e": 0.0}, {"nearest_O_Å": 2.443, "other_H_Å": 0.746, "Bader_charge_e": 0.0}]}, "end_over_the_start_eV": {"r²SCAN": -0.02, "HSE06": 0.0, "DD-PBE0": 0.01, "HISS": 0.03, "HSE06, relaxed": 0.0}, "barrier_eV": {"r²SCAN": 1.15, "HSE06": 1.14, "DD-PBE0": 1.16, "HISS": 1.23, "HSE06, relaxed": 1.14}, "barrier's_range_across_methods": {"eV": 0.1, "percent_of_their_mean": 8}, "zero-point_change_eV": 0.04, "rates": {"100 °C": {"prefactor_THz": 0.54, "log10_of_the_rate_per_second": {"r²SCAN": -3.7, "HSE06": -3.7, "DD-PBE0": -3.9, "HISS": -4.9, "HSE06, relaxed": -3.6}, "range_in_decades": 1.3, "H's_rate_over_D's": 0.9}, "250 °C": {"prefactor_THz": 0.67, "log10_of_the_rate_per_second": {"r²SCAN": 0.8, "HSE06": 0.8, "DD-PBE0": 0.7, "HISS": 0.0, "HSE06, relaxed": 0.9}, "range_in_decades": 0.9, "H's_rate_over_D's": 1.1}, "400 °C": {"prefactor_THz": 0.74, "log10_of_the_rate_per_second": {"r²SCAN": 3.3, "HSE06": 3.3, "DD-PBE0": 3.2, "HISS": 2.6, "HSE06, relaxed": 3.4}, "range_in_decades": 0.7, "H's_rate_over_D's": 1.1}}}]}], "note_on_the_runs": "A run of rough relaxations has up to four, with the time of all and the steps of the longest.", "run_times": ["rough r²SCAN relaxations of a search, in our DFT code, 9 runs (164 atoms): 455 to 1,371 s each on 4 vCPUs (AMD EPYC, Intel Xeon).", "rough r²SCAN bands, with their saddles and descents, in our DFT code, 23 runs (164 atoms): 206 to 4,793 s each on 4 vCPUs (AMD EPYC, Intel Xeon).", "r²SCAN saddle search and single point, in our DFT code, 3 runs (164 atoms): 192 to 324 s each on 8 vCPUs (AMD EPYC, Intel Xeon).", "single points in HSE06, DD-PBE0, HISS, with the search for lower states, in our DFT code, 6 runs (164 atoms): 38 to 67 s each on one H100.", "HSE06 saddle search and single point, in our DFT code, 3 runs (164 atoms): 24 to 29 s each on one H100.", "r²SCAN relaxation and single point, in our DFT code, 3 runs (164 atoms): 148 to 349 s each on 8 vCPUs (AMD EPYC, Intel Xeon).", "HSE06 relaxation and single point, in our DFT code, 3 runs (164 atoms): 22 to 33 s each on one H100.", "the whole cell's rough r²SCAN force constants, by finite differences, in our DFT code, 5 runs (164 atoms): 174 to 206 s each on one H100.", "single points in r²SCAN, HSE06, DD-PBE0, HISS, with the search for lower states, in our DFT code, 2 runs (164 atoms): 38 to 51 s each on one H100."]}